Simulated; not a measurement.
{"property": "how strain changes a point defect's energies", "host": "bixbyite Sc2O3", "formula": "Sc2O3", "defect": "F on a site of O paired with Mg on a site of Sc", "symbol": "F_O–Mg_Sc", "method": "Plane-wave PAW DFT, in a supercell of 160 sites with one k-point away from Γ, Gaussian smearing of 0.01 eV and no symmetry, at 0 K and without vibrations, dispersion or spin–orbit coupling. Each charge starts from its own lowest site, structure and spin, which a search of many sites, rebonded shapes and random moves had found in r²SCAN and HSE06, without strain and with an older build. HSE06 relaxed the atoms to 0.005 eV/Å without strain, and to 0.01 at each strain of the series. DD-r²SCAN and r²SCAN each moved the atoms again, without strain. Each method has its own lattice and elastic constants, and its cutoff's middle is 510 eV in HSE06, 570 eV in DD-r²SCAN and 570 eV in r²SCAN. DD-r²SCAN is a dielectric-dependent global hybrid on r²SCAN, whose 23.5% of exact exchange is the inverse of r²SCAN's optical permittivity. Each relaxed cell was searched for lower electronic states. A strained one starts from the unstrained structure and magnetic order, so another form may come lower under strain. Dipoles come from the stress less the perfect supercell's, averaged over the defect's own symmetry. Charged formation energies have Kumagai and Oba's correction, with r²SCAN's static permittivity and its slope in the strain. Their dipoles take the band edge's own slope, in place of the program's estimated offset.", "known_error": "Against measurements, and as a share of their mean size, HSE06 missed the volumes of 12 dopants in Si, Ge, GaAs and diamond by 20% on average, the pressure shifts of 16 levels in Si, Ge, GaAs and InP by 19%, and the traceless dipoles of 6 defects in Si and diamond by 26%, with every clear sign right. Most of those levels' shifts are largely the band's own. No other host was checked, and so no oxide or nitride.", "definitions": "Strain and stress are positive in tension. The conventional cell's a lies along x and its b in the plane of x and y, and tensors are listed as xx, yy, zz, yz, xz and xy. The elastic dipole is minus the formation energy's slope in the strain, with the atoms' chemical potentials fixed. The relaxation volume is that energy's slope in the pressure, where 1 Å³ is 6.24 meV/GPa. It's the crystal's change of volume at a fixed number of sites. An atom's listed neighbours are only its nearest, and may leave out bonds that are over about a tenth longer. A charged defect's values depend on where its electrons go, and have the Fermi level tied to the valence band's top unless they name the conduction band. Where a strain splits either edge, dipoles and slopes take its mean, while the series takes the highest valence state and the lowest conduction one. Under biaxial strain the crystal is a film on the named plane with a free face, and under uniaxial stress a bar along the named direction with free sides, both by linear elasticity. Slopes are for the printed orientation under each equivalent plane or direction. The series takes at each sign the one that lowers the energy most, as if the defect could turn. Each charge is oriented and turned by itself, so the difference of two charges' printed slopes needn't be a level's. The values hold only for the printed form and its copies under the host's symmetry. Any form on an unlike site or along an unlike bond wasn't strained, though it can lie close in energy and have slopes of the other sign.", "notes": ["At the charge -2: In the search this pair lay above its separated parts at every Fermi level, so it isn't bound, and would last only while they can't move.", "By the search it can also take the charge +1, at which it wasn't strained."], "host_crystal": {"space_group": "Ia-3", "a_b_c_Å": {"HSE06": [9.825, 9.825, 9.825], "DD-r²SCAN": [9.799, 9.799, 9.799], "r²SCAN": [9.834, 9.834, 9.834]}, "volume_per_atom_Å3": {"HSE06": 11.85, "DD-r²SCAN": 11.76, "r²SCAN": 11.89}, "bulk_modulus_GPa": {"HSE06": 182, "DD-r²SCAN": 192, "r²SCAN": 182}, "elastic_constants_in_HSE06_GPa": {"C11": 292, "C12": 128, "C44": 95}, "band_gap_eV": {"HSE06": 5.71, "DD-r²SCAN": 6.73, "r²SCAN": 4.44}, "gap_under_pressure_meV_per_GPa": {"HSE06": 8.1, "DD-r²SCAN": 8.1, "r²SCAN": 8.3}, "dipole_to_add_per_unit_charge_for_the_conduction_band_in_HSE06_eV": [1.5, 1.5, 1.5, 0.0, 0.0, 0.0]}, "states": [{"charge": 0, "net_spin_μB": 0, "structure_in_HSE06": {"point_group_within_0.1_Å": "1", "in_words": "One Mg has 5 O at 2.04 to 2.12 Å and 1 F at 2.22 Å, and lies on a site of Sc, which in the perfect crystal has 6 neighbours at a mean 2.12 Å. One F has 3 Sc at 2.17 to 2.29 Å and 1 Mg at 2.22 Å, and lies on a site of O, which in the perfect crystal has 4 neighbours at a mean 2.12 Å.", "nearest_atoms_Å": ["F 0.75 -0.46 -0.67", "Mg -0.75 0.46 0.68", "O -2.08 1.40 1.91", "O 0.62 1.82 1.54", "O 0.28 -0.88 1.95", "O -1.60 1.73 -0.79", "O -1.92 -0.96 -0.37", "Sc 1.85 0.49 -2.29", "Sc 1.45 -2.09 0.68", "Sc -0.74 -1.70 -1.88"]}, "Bader_charges_and_volumes_in_HSE06": "Mg +1.76 e and 4.9 Å³; F -0.87 e and 13.0 Å³; the perfect host's O -1.43 e and 14.1 Å³; the perfect host's Sc +2.14 e and 8.4 Å³", "elastic_dipole_eV": {"HSE06": [-1.1, -1.3, -0.7, -0.6, -0.5, -0.3], "DD-r²SCAN": [-1.6, -1.8, -1.3, -0.5, -0.6, -0.3], "r²SCAN": [-1.4, -1.7, -1.0, -0.5, -0.4, -0.4]}, "relaxation_volume_Å3": {"HSE06": -0.9, "DD-r²SCAN": -1.3, "r²SCAN": -1.2}, "slopes_of_the_formation_energy": {"meV_per_%_of_biaxial_strain": {"(0 0 1)": {"HSE06": 18, "DD-r²SCAN": 24, "r²SCAN": 21}, "(0 1 0)": {"HSE06": 6, "DD-r²SCAN": 12, "r²SCAN": 9}, "(1 0 0)": {"HSE06": 10, "DD-r²SCAN": 16, "r²SCAN": 14}}, "meV_per_%_of_strain_under_uniaxial_stress": {"[1 1 0], [0 1 1]": {"HSE06": 11, "DD-r²SCAN": 13, "r²SCAN": 12}, "[1 -1 0]": {"HSE06": 3, "DD-r²SCAN": 5, "r²SCAN": 3}, "[1 0 -1], [0 1 -1]": {"HSE06": -4, "DD-r²SCAN": -1, "r²SCAN": -1}, "[1 0 1]": {"HSE06": 9, "DD-r²SCAN": 12, "r²SCAN": 9}}}}, {"charge": -2, "net_spin_μB": 0, "structure_in_HSE06": {"point_group_within_0.1_Å": "1", "in_words": "One F has 1 Mg at 2.01 Å and 3 Sc at 2.16 to 2.27 Å, and lies 0.31 Å from a site of O, which in the perfect crystal has 4 neighbours at a mean 2.12 Å. One Mg has 1 F at 2.01 Å and 5 O at 2.03 to 2.16 Å, and lies on a site of Sc, which in the perfect crystal has 6 neighbours at a mean 2.12 Å.", "nearest_atoms_Å": ["F 0.38 -0.68 0.64", "Mg -0.38 0.68 -0.64", "O -1.32 1.91 -1.95", "O 0.95 1.92 0.42", "O -1.65 -0.79 -1.51", "O -1.75 1.56 0.75", "O 1.07 -0.37 -1.84", "Sc -0.21 -2.16 2.09", "Sc 1.79 -1.88 -0.60", "Sc 2.02 0.49 1.68"]}, "elastic_dipole_eV": {"HSE06": [5.4, 5.8, 5.5, -1.3, 1.1, 1.2], "DD-r²SCAN": [4.9, 5.3, 4.9, -1.3, 1.0, 1.3], "r²SCAN": [4.7, 5.1, 4.7, -1.2, 1.2, 1.1]}, "relaxation_volume_Å3": {"HSE06": 4.9, "DD-r²SCAN": 4.2, "r²SCAN": 4.2}, "relaxation_volume_with_the_Fermi_level_at_the_conduction_band_Å3": {"HSE06": 2.3, "DD-r²SCAN": 1.6, "r²SCAN": 1.6}, "slopes_of_the_formation_energy": {"meV_per_%_of_biaxial_strain": {"(0 0 1), (1 0 0)": {"HSE06": -65, "DD-r²SCAN": -58, "r²SCAN": -56}, "(0 1 0)": {"HSE06": -58, "DD-r²SCAN": -51, "r²SCAN": -48}}, "meV_per_%_of_strain_under_uniaxial_stress": {"[1 1 0]": {"HSE06": -40, "DD-r²SCAN": -38, "r²SCAN": -35}, "[1 -1 0], [1 0 -1], [0 1 1]": {"HSE06": -9, "DD-r²SCAN": -7, "r²SCAN": -6}, "[1 0 1]": {"HSE06": -36, "DD-r²SCAN": -33, "r²SCAN": -33}, "[0 1 -1]": {"HSE06": -41, "DD-r²SCAN": -38, "r²SCAN": -36}}}}], "levels": [{"transition": "(0/-2)", "notes": ["In r²SCAN it lies outside the gap."], "above_the_valence_band_eV": {"HSE06": 5.61, "DD-r²SCAN": 6.24, "r²SCAN": 4.74}, "growth_of_its_distance_from_the_valence_band_meV_per_GPa": {"HSE06": 18, "DD-r²SCAN": 17, "r²SCAN": 17}, "growth_of_its_distance_from_the_conduction_band_meV_per_GPa": {"HSE06": -10, "DD-r²SCAN": -9, "r²SCAN": -9}}], "agreement_of_the_methods": "Each of the defect's volumes and slopes has 3 methods. Of the 16 that aren't close to zero, they agree on every sign, and their range is a median 16% of the largest size. They agree on the order of the charges' volumes.", "series_in_HSE06": {"hydrostatic_pressure": {"volume_change_%": [-1.5, 0.0, 1.5], "pressure_GPa": [2.83, 0.0, -2.64], "band_gap_eV": [5.734, 5.712, 5.69], "charge_0": {"change_in_formation_energy_meV": [-18, 0, 12], "mean_distance_from_Mg_to_its_5_nearest_O_Å": [2.09, 2.104, 2.118], "mean_distance_from_F_to_its_3_nearest_Sc_Å": [2.215, 2.228, 2.24]}, "charge_-2": {"change_in_formation_energy_meV": [79, 0, -88], "mean_distance_from_F_to_its_1_nearest_Mg_Å": [2.002, 2.013, 2.025], "mean_distance_from_Mg_to_its_1_nearest_F_Å": [2.002, 2.013, 2.025]}, "(0/-2)_above_the_valence_band_eV": [5.659, 5.611, 5.561]}, "biaxial_strain_on_(0 0 1)_unless_another_is_named": {"strain_%": [-2.0, -1.0, 0.0, 1.0, 2.0], "stress_GPa": [-6.55, -3.17, 0.0, 2.97, 5.76], "volume_change_per_unit_strain": 1.13, "band_gap_eV": [5.673, 5.697, 5.712, 5.649, 5.582], "rise_of_the_valence_top_beyond_its_mean_slope_meV": [67, 31, 0, 46, 92], "charge_0": {"plane": ["(0 0 1)", "(0 0 1)", null, "(0 1 0)", "(0 1 0)"], "change_in_formation_energy_meV": [-57, -23, 0, 1, -9], "mean_distance_from_Mg_to_its_5_nearest_O_Å": [2.082, 2.093, 2.104, 2.119, 2.134], "mean_distance_from_F_to_its_3_nearest_Sc_Å": [2.21, 2.219, 2.228, 2.245, 2.264]}, "charge_-2": {"plane": ["(0 1 0)", "(0 1 0)", null, "(1 0 0)", "(1 0 0)"], "change_in_formation_energy_meV": [-37, -8, 0, -161, -330], "mean_distance_from_F_to_its_1_nearest_Mg_Å": [2.007, 2.01, 2.013, 2.018, 2.022], "mean_distance_from_Mg_to_its_1_nearest_F_Å": [2.007, 2.01, 2.013, 2.018, 2.022]}, "(0/-2)_above_the_valence_band_eV": [5.621, 5.618, 5.611, 5.53, 5.45]}, "uniaxial_stress_along_[1 1 0]_unless_another_is_named": {"strain_%": [-1.0, 0.0, 1.0], "stress_GPa": [-2.39, 0.0, 2.29], "volume_change_per_unit_strain": 0.43, "band_gap_eV": [5.704, 5.712, 5.688], "rise_of_the_valence_top_beyond_its_mean_slope_meV": [15, 0, 18], "charge_0": {"direction": ["[1 1 0]", null, "[1 0 -1]"], "change_in_formation_energy_meV": [-12, 0, -6], "mean_distance_from_Mg_to_its_5_nearest_O_Å": [2.098, 2.104, 2.107], "mean_distance_from_F_to_its_3_nearest_Sc_Å": [2.219, 2.228, 2.232]}, "charge_-2": {"direction": ["[1 0 -1]", null, "[0 1 -1]"], "change_in_formation_energy_meV": [-23, 0, -78], "mean_distance_from_F_to_its_1_nearest_Mg_Å": [2.02, 2.013, 2.025], "mean_distance_from_Mg_to_its_1_nearest_F_Å": [2.02, 2.013, 2.025]}, "(0/-2)_above_the_valence_band_eV": [5.605, 5.611, 5.574]}}, "run_times": ["HSE06 relaxation and search for lower states of the perfect supercell, in the DFT code (160 atoms): 33 s on one H200.", "HSE06 relaxation and search for lower states, in the DFT code, 2 runs (160 atoms): 48 s each on one H100.", "HSE06 relaxations and searches for lower states under strain of the perfect supercell, in the DFT code, 7 runs (160 atoms): 60 to 115 s each on one H200.", "HSE06 relaxations and searches for lower states under strain, in the DFT code, 2 runs (160 atoms): 242 to 299 s each on one H100.", "DD-r²SCAN relaxation and search for lower states of the perfect supercell, in the DFT code (160 atoms): 51 s on one H200.", "DD-r²SCAN relaxation and search for lower states, in the DFT code, 2 runs (160 atoms): 49 to 77 s each on one H100.", "r²SCAN relaxation and search for lower states of the perfect supercell, in the DFT code (160 atoms): 311 s on 8 vCPUs (AMD EPYC).", "r²SCAN relaxation and search for lower states, in the DFT code, 2 runs (160 atoms): 427 to 1,082 s each on 8 vCPUs (AMD EPYC 9755)."]}